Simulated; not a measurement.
{"formula": "Hf4RhPd3", "space_group": "Pm", "property": "plasma frequency and Fermi velocity", "method": {"name": "r²SCAN", "program": "The DFT code and BoltzTraP2 26.3.1", "known_error": "In our tests on 28 metals, its plasma frequencies missed the measured ones by 13% in the median and were mostly too high, most of all in the magnets Fe and FeSn, at 1.7 and 2.6 times the measured."}, "notes": ["BoltzTraP2 interpolated the bands from 1028 irreducible k-points. The sums over the Fermi surface are at 300 K, without spin–orbit coupling. The plasma frequency is Drude's, unscreened. All electrons are taken to have one mean free path λ, which isn't calculated. Correlations that make electrons heavier are left out."], "structure": {"cell": {"a": 5.402, "b": 4.404, "c": 6.147, "beta": 90.31}, "sites": [["Hf", "1a", 0, 0, 0], ["Hf", "1a", 0.2268, 0, 0.5027], ["Hf", "1b", 0.5119, 0.5, 0.1467], ["Hf", "1b", 0.7109, 0.5, 0.6598], ["Rh", "1a", 0.5239, 0, 0.8749], ["Pd", "1a", 0.7087, 0, 0.3768], ["Pd", "1b", 0.0236, 0.5, 0.2873], ["Pd", "1b", 0.1995, 0.5, 0.7805]], "relaxed_in": "r²SCAN", "starting_structure": "a guess, made by putting other elements into another crystal's structure, and relaxing or resizing it with learned potentials"}, "values": {"plasma_frequency_eV": 3.1, "rms_fermi_velocity_1e5_m_per_s": 3.12, "resistivity_times_mean_free_path_1e-16_ohm_m2": 17.2, "lowest_plasma_frequency_eV": 3.08, "highest_plasma_frequency_eV": 3.12, "resistivity_times_mean_free_path_along_best_axis_1e-16_ohm_m2": 16.6, "resistivity_times_mean_free_path_along_worst_axis_1e-16_ohm_m2": 18.2}, "ground_state": {"method": "r²SCAN", "program": "dft", "energy_above_hull_meV_per_atom": 14, "magnetic_order": "none"}, "notes_on_the_results": {"notes": ["The plasma frequency is 3.12 eV at 3° from [10−1], 3.10 at 4° from [101] and 3.08 along b, with a root mean square of 3.10. On their own k-mesh, these sums have 0.69 states per eV and atom at the Fermi level.", "The resistivity times λ is 16.6 × 10⁻¹⁶ Ω m² at 6° from the normal to the ab plane, 16.9 at 6° from a and 18.2 along b, with a harmonic mean of 17.2."]}, "run_times": {"this_property": ["r²SCAN single point with band energies, 5 runs (8 atoms, 300 k-points): from 14 s (bands at 147 k-points) to 39 s (bands at 1,028 k-points) on 16 vCPUs (AMD EPYC), summing to 2.3 min.", "BoltzTraP2, band interpolation and Boltzmann transport, 3 runs (8 atoms, 6 bands): from 3 s (147 irreducible k-points) to 6 s (1,028 irreducible k-points) on 4 vCPUs (AMD EPYC), summing to 12 s.", "Together these used 38 vCPU-minutes."]}}